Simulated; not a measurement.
{"title": "Ordered monolayers of R–PO(OH)₂ (R = butyl) on bare monoclinic HfO₂(-111)", "method": "Plane-wave PAW DFT in VASP 6.6.1, at 0 K with no vibrations. rev-vdW-DF2 relaxed the structures, and r²SCAN+rVV10, optB88-vdW and BEEF-vdW are single points on those. The three vdW-DFs use VASP's recommended PAW datasets at 500 eV, and r²SCAN+rVV10 harder ones at 600 eV. The single points have real-space projectors, a dipole correction and on a metal a finer mesh of k-points than the relaxations. Smearing is Gaussian, of 0.15 eV on a metal and otherwise 0.03, and energies are extrapolated to none. At each density, rigid molecules with extended chains were packed from random starts, the learned potential PET-MAD-S with D3 relaxed and varied the best of those, and DFT relaxed the lowest few. The free molecule is the lowest of up to four conformers, with its chain extended. A second search on the potential began from the lowest arrangements of the heads and their protons that it had found with ethyl tails. Where a layer seemed to lie too high it had a further start, which was built from a like layer with another tail or on a like face, or came from a longer search on the potential.", "known_errors": "This kind of calculation missed our marks against measured monolayers, each of which was compared at its measured density, or else at the one with the lowest energy per molecule. For 33 layers the change of work function was off by 0.5 to 0.6 eV (69 to 87%, by the functional), mostly too negative, which is about as poor as guessing one value. Only 8 of those were measured from a clean face, and there rev-vdW-DF2 was off by 0.4 eV (56%). The tilts of 22 were off by 23° (109%), mostly too large. The thicknesses of 13 were off by 18%, and the densities of 18 by 19%, both mostly too small. The energies are unchecked. A second, harder search of 55 random layers found a packing over 0.1 eV lower for 3 of them, by up to 0.3 eV (16%). It moved their changes of work function, which depend strongly on the packing, by about 0.14 eV (12%) on average, and by up to 1.6 eV. Finer k-points moved 16 layers' energies by at most 0.02 eV (0.3% on average). The layer is a perfect crystal with at most three molecules in its cell, on a flat face. So small a cell can space the heads unevenly, which overstates a layer's crowding. A real layer has disordered chains, domains and pinholes, and may rebuild the face, as thiolates do on Cu, Ag and Au by binding adatoms. The search started from the stated form of the head, with acidic protons free to move, so another form may be lower. No barrier to forming the layer, or to its falling apart, was calculated. The energies leave out the entropy that a gas loses on binding, and any solvent, so they don't by themselves say which density forms. ", "face": {"name": "bare monoclinic HfO₂(-111)", "made": "The slab was cut from the bulk crystal, with 3 trilayers, of which the lowest is held. Its back is bare and relaxed. It keeps the lattice constants of r²SCAN+rVV10, and was relaxed again in each layer's own cell."}, "molecule": {"formula": "C₄H₁₁O₃P", "smiles": "OP(=O)(O)CCCC", "R": "butyl"}, "equation": "R–PO(OH)₂ → RPO₃H* + H*", "notation": "* marks what is on the face, and a negative energy is downhill from the clean face and the gas. The H* is on one of the face's anions. A tilt is from the face's normal, and the thickness runs from the clean face's highest atom to each molecule's highest, both other than H, and is averaged over the cell's molecules. The change of work function is that of the vacuum level over the face, against that under the slab. It leaves out band bending.", "layers": [{"molecules_per_nm²": 4.58, "area_per_molecule_Å²": 21.8, "molecules_in_the_cell": 2, "k_points": "3×3", "energy_of_the_equation_per_molecule_eV": {"rev-vdW-DF2": -2.98, "r²SCAN+rVV10": -3.28, "optB88-vdW": -3.23, "BEEF-vdW": -2.3}, "energy_per_area_in_rev-vdW-DF2_eV_per_nm²": -13.6, "change_of_work_function_eV": {"rev-vdW-DF2": -1.43, "r²SCAN+rVV10": -1.39, "optB88-vdW": -1.43, "BEEF-vdW": -1.32}, "tilt_of_each_tail_degrees": [13, 22], "thickness_Å": 7.3, "gauche_bonds_within_the_cell's_tails": 0, "each_molecule's_bonds_to_the_face_Å": ["O–Hf 2.19", "O–Hf 2.14, O–Hf 2.14"], "packings_relaxed_with_the_potential": 479, "DFT's_other_packings_above_it_eV_per_molecule": [0.04, 0.16], "doubts": ["Some of these results are doubtful; see the notes after them."], "notes_on_the_results": {"doubts": ["A proton has passed between the cell's heads, which hold 0 and 2 acidic H, so the equation gives only their average form."]}}, {"molecules_per_nm²": 2.29, "area_per_molecule_Å²": 43.7, "molecules_in_the_cell": 1, "k_points": "3×3", "energy_of_the_equation_per_molecule_eV": {"rev-vdW-DF2": -3.99, "r²SCAN+rVV10": -4.44, "optB88-vdW": -4.23, "BEEF-vdW": -3.28}, "energy_per_area_in_rev-vdW-DF2_eV_per_nm²": -9.1, "change_of_work_function_eV": {"rev-vdW-DF2": -1.25, "r²SCAN+rVV10": -1.21, "optB88-vdW": -1.24, "BEEF-vdW": -1.14}, "tilt_of_each_tail_degrees": [94], "thickness_Å": 3.5, "gauche_bonds_within_the_cell's_tails": 0, "each_molecule's_bonds_to_the_face_Å": ["O–Hf 2.11, O–Hf 2.13, O–Hf 2.25"], "packings_relaxed_with_the_potential": 220, "DFT's_other_packings_above_it_eV_per_molecule": [0.14, 0.16, 0.23], "notes_on_the_results": {"doubts": ["Protons moved as it relaxed. In each cell the molecules have given 2 to the face, where by the equation they give 1. The values are of the relaxed structure."]}}], "between_the_densities": {"molecules_per_nm²_with_the_lowest_energy_per_molecule": {"rev-vdW-DF2": 2.29, "r²SCAN+rVV10": 2.29, "optB88-vdW": 2.29, "BEEF-vdW": 2.29}, "one_density_is_within_0.05_eV_of_the_lowest_in_every_method": true, "energy_of_each_added_molecule_eV": {"from 2.29 to 4.58 per nm²": {"rev-vdW-DF2": -2.0, "r²SCAN+rVV10": -2.1, "optB88-vdW": -2.2, "BEEF-vdW": -1.3}}, "note": "An added molecule's energy is a small difference between two layers, which magnifies their errors several times."}, "structure_of_one_layer": {"molecules_per_nm²": 4.58, "cell_Å": [[6.265, 3.678, 0.0], [-5.605, 3.678, 0.0], [0.0, 0.0, 36.0]], "atoms_Å": ["O -3.95 3.17 1.00 held", "O 4.99 4.09 1.45 held", "O -1.22 4.18 1.55 held", "Hf -2.43 2.31 1.90 held", "O 2.56 4.31 1.95 held", "Hf 3.79 2.56 2.16 held", "Hf 0.65 3.77 2.45 held", "O 1.77 1.99 2.14 held", "Hf -5.03 3.99 2.42 held", "O 0.22 5.78 2.94 held", "O -0.57 2.21 3.15 held", "O -3.36 3.06 3.49 held", "O 3.73 2.89 4.13", "O 1.03 3.85 4.51", "O 0.23 0.26 4.74", "Hf -0.12 5.71 5.06", "O -1.39 4.10 5.23", "Hf -0.29 2.25 5.27", "Hf -3.33 3.48 5.49", "O -2.22 1.67 5.54", "Hf 2.79 3.77 5.76", "O 1.78 1.82 6.01", "O 1.64 5.60 6.29", "O 4.48 2.89 6.63", "O -0.28 2.61 7.32", "O -3.01 3.60 7.67", "O 2.41 3.63 7.87", "Hf 1.41 1.70 8.11", "O -5.40 3.77 8.45", "Hf 1.96 5.63 8.47", "Hf 4.49 3.26 8.68", "O -0.03 5.04 8.61", "Hf -1.25 3.43 8.96", "O -2.29 1.56 9.08", "O -2.48 5.34 9.44", "O 0.48 2.54 9.77", "O -0.35 2.50 13.04", "P -1.73 2.91 12.44", "O -1.65 3.62 11.10", "O -2.57 1.58 12.30", "C -2.47 3.94 13.70", "C -2.50 3.28 15.09", "C -3.21 4.15 16.12", "C -3.18 3.54 17.52", "H 0.12 1.71 12.50", "H -3.49 4.18 13.34", "H -1.93 4.90 13.73", "H -1.46 3.08 15.42", "H -2.99 2.29 15.02", "H -4.25 4.31 15.80", "H -2.74 5.15 16.14", "H -3.71 4.17 18.25", "H -3.65 2.54 17.53", "H -2.14 3.41 17.87", "O -1.29 -0.61 10.75", "P 0.09 -0.67 11.44", "O 1.11 -1.52 10.59", "O 0.70 0.73 11.67", "C -0.04 -1.48 13.05", "C -0.77 -0.65 14.12", "C -0.70 -1.29 15.51", "C -1.34 -0.41 16.58", "H 0.50 1.89 10.54", "H 0.99 -1.69 13.37", "H -0.51 -2.46 12.89", "H -1.82 -0.47 13.83", "H -0.31 0.35 14.18", "H 0.36 -1.49 15.77", "H -1.18 -2.29 15.49", "H -1.33 -0.89 17.57", "H -0.82 0.55 16.66", "H -2.39 -0.19 16.33", "H -2.51 5.35 10.42", "H -3.25 1.65 11.55"]}, "run_times": ["rev-vdW-DF2 relaxation of a molecule in VASP, with the learned potential PET-MAD-S choosing the steps, 4 runs (19 atoms): 325 to 1,616 s each on 32 vCPUs (AMD EPYC).", "single points of a molecule in VASP, in rev-vdW-DF2, optB88-vdW, BEEF-vdW (19 atoms): 177 s on 32 vCPUs (Intel Xeon).", "single points of a molecule in VASP, in r²SCAN+rVV10 (19 atoms): 283 s on 32 vCPUs (AMD EPYC).", "search over packings with the learned potential PET-MAD-S and D3, 10 runs (62 to 74 atoms): 531 to 1,106 s each on 32 vCPUs (AMD EPYC, Intel Xeon).", "rev-vdW-DF2 relaxation in VASP, with the learned potential PET-MAD-S choosing the steps, 7 runs (55 to 74 atoms): 244 to 926 s each on 32 vCPUs (AMD EPYC, Intel Xeon).", "rev-vdW-DF2 relaxation in VASP, with the learned potential PET-MAD-S choosing the steps, 3 runs (36 atoms): 601 to 818 s each on 16 vCPUs (Intel Xeon).", "single points in VASP, in rev-vdW-DF2, optB88-vdW, BEEF-vdW, 2 runs (55 to 74 atoms): 319 to 354 s each on 32 vCPUs (AMD EPYC).", "single points in VASP, in r²SCAN+rVV10, 3 runs (36 to 74 atoms): 580 to 1,269 s each on 32 vCPUs (AMD EPYC, Intel Xeon).", "single points in VASP, in rev-vdW-DF2, with spin, 2 runs (55 to 74 atoms): 391 to 614 s each on 32 vCPUs (AMD EPYC).", "single points in VASP, in rev-vdW-DF2, optB88-vdW, BEEF-vdW (36 atoms): 701 s on 16 vCPUs (AMD EPYC).", "search over packings with the learned potential PET-MAD-S and D3, 10 runs (49 to 55 atoms): 281 to 463 s each on 16 vCPUs (AMD EPYC)."]}